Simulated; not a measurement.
{"formula": "Y2MnO2Se2", "space_group": "P-4m2", "property": "orbital make-up of the electronic states", "method": {"name": "r²SCAN, with Löwdin's projections of the states", "program": "our DFT code", "known_error": "In our tests on 61 crystals, our DFT code and VASP agreed within 0.05 eV on a centre and 1 point on a share nine times in ten, but another choice of orbitals often changes a share by 10 to 60% of itself, and typically moves a centre by 0.1 eV, or by 0.3 for an early metal's d and 0.7 for a metal's p."}, "notes": ["Our DFT code projects the states on free atoms' orbitals, made orthogonal by Löwdin's method, and our own script averages over energy, so counts and shares are approximate.", "A shell's centre is the mean energy of the middle 80% of its filled states, over all its element's atoms, and its marks are the means around their 10% and 90% points. Its count includes its share of the bonds, so a formally empty shell has one too.", "What a shell has below the lowest energy that is counted, as in the 2s bands of N, O and F, is left out, so its count can be short.", "Energies are from the valence-band top, and states are counted down to −12 eV. A shell may have gaps between its marks, so its centre is a mean and needn't be a level. Weight in a distant band can pull a mark far out, and the centre too.", "The shares of the highest filled and the lowest empty state are means over any states that are degenerate with them. Those within 0.3 eV can differ, since a flatter band nearby can outweigh that state.", "The rest of the states lies in shells that aren't named, such as most elements' outer s, or in no orbital, as between the atoms. Most metals' empty p shells aren't projected on, so their neighbours' counts and shares take in part of that weight.", "The d shell of Y is wide enough to take in part of the neighbours' states, so its weight in the filled states can be too high.", "These states are calculated without spin–orbit coupling, which would split Se 4p.", "The remaining notes are on the crystal's structure and ground state.", "r²SCAN can choose the wrong magnetic order, or give one to a crystal that really has none."], "caution": "The crystal's structure or ground state is in some doubt; see the notes after the results.", "structure": {"cell": {"a": 3.857, "c": 8.95}, "sites": [["Y", "2g", 0, 0.5, 0.3753], ["Mn", "1a", 0, 0, 0], ["O", "1c", 0.5, 0.5, 0.5], ["O", "1d", 0, 0, 0.5], ["Se", "2g", 0, 0.5, 0.8184]], "relaxed_in": "r²SCAN", "starting_structure": "a guess, made by putting other elements into another crystal's structure, and relaxing or resizing it with learned potentials"}, "values": {"filled_shells": {"Y 4d": {"electrons_per_atom": 1.3, "centre_eV": -3.5, "lower_mark_eV": -4.6, "upper_mark_eV": -1.5}, "Mn 3d": {"electrons_per_atom": 5.3, "centre_eV": -2.5, "lower_mark_eV": -3.7, "upper_mark_eV": -0.7}, "O 2p": {"electrons_per_atom": 4.9, "centre_eV": -3.29, "lower_mark_eV": -4.5, "upper_mark_eV": -2.0}, "Se 4p": {"electrons_per_atom": 4.9, "centre_eV": -2.18, "lower_mark_eV": -4.1, "upper_mark_eV": -0.5}}, "shares_within_0.3_eV_of_the_valence_band_top_percent": {"Se 4p": 69, "Mn 3d": 20, "Y 4d": 5, "O 2p": 4, "the rest": 3}, "shares_within_0.3_eV_of_the_conduction_band_bottom_percent": {"Mn 3d": 53, "Y 4d": 19, "Se 4p": 5, "O 2p": 2, "the rest": 21}, "shares_of_the_highest_filled_state_percent": {"Se 4p": 82, "Y 4d": 8, "Mn 3d": 8, "O 2p": 2, "the rest": 1}, "shares_of_the_lowest_empty_state_percent": {"Mn 3d": 45, "Y 4d": 20, "Se 4p": 4, "O 2p": 3, "the rest": 28}}, "ground_state": {"method": "r²SCAN", "program": "our DFT code", "energy_above_hull_meV_per_atom": 17, "magnetic_order": "antiferromagnetic"}, "notes_on_the_results": {"notes": ["The remaining notes are on the crystal's structure and ground state.", "Learned potentials relaxed some other structures of this formula and put them higher, and DFT didn't calculate them, so one may still be lower.", "Without a U, the gap in r²SCAN of a compound with moments on an open d shell can be several times too narrow."]}, "run_times": {"this_property": ["Our DFT code, r²SCAN single point with density of states (14 atoms, 5×5×5 k-mesh, 11×11×11 k-mesh for the density of states, spin-polarised): 51 s on 16 vCPUs (AMD EPYC)."]}}